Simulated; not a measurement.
{"reaction": "MoO2Cl2 + CH3CH(CH3)OH → MoO2(CH3CH(CH3)O)Cl + HCl", "what": "Protolysis in the gas: the CH3CH(CH3)O of CH3CH(CH3)OH takes the place of Cl on Mo, and that leaves with its H.", "abbreviations": {"CH3CH(CH3)O": "isopropoxide"}, "about": "One reaction of two uncharged molecules in the gas. The first is a precursor for atomic layer or chemical vapour deposition, a fragment of one or the product of its earlier exchanges, and the other a co-reactant, etchant, by-product or radical that it may meet. Such reactions run where doses overlap, and are only analogues of those on a surface. The reaction was listed by rule, so the same pair may react faster in another way, and its molecules may never have been made. Each is taken as a monomer, though some, such as BH3 and many of Al's, dimerise. Formulas show which atoms are joined, and no multiple bonds.", "method": {"program": "PySCF 2.15.1, in Gaussian basis sets with density fitting. Elements beyond Kr have scalar-relativistic core potentials, and lighter ones no relativity.", "search": "The learned potential OrbMol-v2 searched each molecule's shapes, conformers and spins. It sought the path from random guesses with the bonds half made, and by drawing the free molecules together, and followed each saddle down on both sides. Isomers of one complex are taken to interconvert freely.", "structures": "The lowest few forms of each molecule and the lowest path's saddles were relaxed in ωB97X-D3(BJ), in def2-TZVP with def2-SVP on C and H. So were that path's intermediates, and the reactants' complex and the deepest one where the potential binds them by over 34 kJ/mol, in one whole spin. That functional also gave the harmonic vibrations (by finite differences), the dipoles, the Mayer bond orders and the Hirshfeld charges, whose free atoms are spherical, spin-restricted Hartree–Fock ones.", "energies": "Single points on those structures in def2-TZVPD, with no counterpoise correction. ωB97M-V is the main method, and each molecule has the spin that is lowest in it. Open shells are unrestricted, and so is a singlet saddle, pair's complex or molecule with a partly filled d shell, where ωB97X-D3(BJ) finds that lower. Those states were tested for stability only in that functional, from which the others start. The d⁰ molecules of Cr, Ru and Os were tested too, unless a doubt says otherwise, but are taken as open shells only where all four functionals prefer that by 8 kJ/mol or more, since exact exchange favours it. Other singlet molecules are restricted and untested. r²SCAN has no exact exchange, and usually puts barriers too low. Spin–orbit coupling is left out, but for the levels of free O, OH and halogen atoms, which are from separate first-order PBE0 runs in our DFT code.", "CCSD(T)": "On restricted Hartree–Fock orbitals with a frozen core, in def2-TZVPP, plus MP2's change on going to def2-QZVPP. It isn't extrapolated to a complete basis. Transition metals' outer s and p shells, and the d shells of Ga to Br and In to I, are correlated in these valence bases with no counterpoise correction, which overbinds their saddles and complexes (by up to 26 kJ/mol, or 39%, in a few tests in MP2).", "thermal_terms": "Ideal gases at 1 bar, of rigid rotors with unscaled harmonic vibrations, each in one conformer. The entropy of modes under about 100 cm⁻¹ is damped by Grimme's formula. All the methods share these terms.", "rates": "Transition-state theory from the free reactants over each saddle, with Eckart's tunnelling. That is in series with their meeting, as hard spheres 5 Å across, and with the products' parting, by detailed balance with such a meeting (or for a single product, with its falling apart at kT/h). They're forward rates, in the limit of high pressure, with any complex in a steady state. An error of 10 kJ/mol changes one eightfold at 300 °C. The shared entropies' error can be tenfold too, and isn't in the spread."}, "known_errors": ["Against measurements on small molecules, ωB97M-V missed three of our five marks. Its reaction enthalpies are off by 7 kJ/mol on average (8%) in 27 cases with no transition metal, which passed, and by 20 (24%) in 14 with one, which missed. Its 16 rates of abstraction are off threefold on average, which passed. Its 12 other rates are off twentyfold, and their changes between like cases by 106%, which missed. The worst are its only two of transition metals: Ti(NMe2)4 with NH3 is ten million times too slow, for no known reason, and Fe(CO)4 with H2, which changes spin, 20,000 times too fast. Its 20 activation energies are off by 7 kJ/mol (42%), which missed. In that order CCSD(T), which lacks that Ti case, is off by 6%, 16%, elevenfold, eightfold and 21%. Four more cases have no calculated rate. Nearly all the rates are of silanes and germanes, and none is of Mo, W, Ru, Rh or Ir, nor of an exchange between centres, a silylation, an addition to an oxo or a transfer of O.", "In 47 random cases with a rate, most of them small, a separate search from other random starts gave one over ten times higher in 1 (2%), by 300,000 times, and over ten times lower in 2.", "DFT refines only the potential's lowest saddle for a stage, unless that fails. "], "molecules": {"MoO2Cl2": {"spin": "singlet", "reacting_bonds": ["Mo–Cl 2.24 Å, order 1.00"], "charges_e": ["Mo +0.89"], "dipole_D": 1.02, "symmetry_number": 2}, "CH3CH(CH3)OH": {"spin": "singlet", "reacting_bonds": ["H–O 0.96 Å, order 0.98"], "dipole_D": 1.7, "symmetry_number": 1}, "MoO2(CH3CH(CH3)O)Cl": {"spin": "singlet", "reacting_bonds": ["Mo–O 1.84 Å, order 0.97"], "charges_e": ["Mo +0.93"], "dipole_D": 4.16, "symmetry_number": 1}, "HCl": {"spin": "singlet", "reacting_bonds": ["H–Cl 1.28 Å, order 0.99"], "dipole_D": 1.26, "symmetry_number": 1}}, "reaction_enthalpy_at_298_K_kJ_mol": {"ωB97M-V": -6.2, "PW6B95-D3(BJ)": -3.6, "PBE0-D3(BJ)": -2.5, "r²SCAN-D4": -6.2, "CCSD(T)": -5.0, "range": "3.7 kJ/mol, of values near zero", "signs": "agree"}, "of_which_zero_point_kJ_mol": -10.3, "reaction_entropy_at_298_K_J_mol_K": -29.5, "ωB97M-V_reaction_free_energy_at_1_bar_kJ_mol": {"100 °C": 5.4, "200 °C": 9.2, "300 °C": 12.9, "400 °C": 16.7}, "paths": [{"whole_spin": "singlet", "tries": 176, "path": "The lowest found. A lower one may exist.", "stages": [{"saddle_between": "the reactants' complex and the products' complex, by descents on the potential, whose saddle is like this one", "imaginary_mode_cm-1": "721i", "enthalpy_over_the_free_reactants_at_298_K_kJ_mol": {"ωB97M-V": 17.9, "PW6B95-D3(BJ)": 22.1, "PBE0-D3(BJ)": 13.6, "r²SCAN-D4": 6.3, "CCSD(T)": 15.3, "range": "15.8 kJ/mol, 105% of their mean size", "signs": "agree"}, "of_which_zero_point_kJ_mol": -10.4, "entropy_at_298_K_J_mol_K": -177.7, "parting": ["Mo–Cl 2.78 Å, order 0.43", "H–O 1.29 Å, order 0.31"], "forming": ["Mo–O 1.97 Å, order 0.64", "H–Cl 1.47 Å, order 0.61"], "charge_on_the_first_reactants_atoms_e": -0.1, "structure_Å": "Mo 0.00 0.00 0.00; Cl -0.66 1.81 2.01; Cl -2.20 -0.50 0.00; O 0.50 -0.53 -1.49; O 0.82 -0.94 1.08; C 2.03 3.69 -0.95; H 2.07 4.15 0.05; H 2.92 4.02 -1.51; H 1.14 4.05 -1.47; C 2.02 2.18 -0.84; H 1.96 1.72 -1.85; C 3.20 1.60 -0.08; H 3.15 0.50 -0.03; H 3.23 2.00 0.95; H 4.14 1.87 -0.59; O 0.79 1.79 -0.17; H 0.29 2.19 0.95"}], "lowest_complexes_found": [{"what": "the reactants' complex", "enthalpy_over_the_free_reactants_at_298_K_kJ_mol": {"ωB97M-V": -49.7, "PW6B95-D3(BJ)": -46.0, "PBE0-D3(BJ)": -44.9, "r²SCAN-D4": -48.3, "range": "4.8 kJ/mol, 10% of their mean size", "signs": "agree"}, "entropy_at_298_K_J_mol_K": -175.4, "parting": ["Mo–Cl 2.34 Å, order 0.88", "H–O 0.97 Å, order 0.93"], "forming": ["Mo–O 2.27 Å, order 0.30", "H–Cl 2.41 Å, order 0.03"], "charge_on_the_first_reactants_atoms_e": -0.21}]}], "rates": {"°C": [100, 200, 300, 400], "log10_rate_constant_cm3_per_molecule_and_s": {"ωB97M-V": [-18.2, -17.6, -17.2, -17.0], "PW6B95-D3(BJ)": [-18.8, -18.1, -17.6, -17.3], "PBE0-D3(BJ)": [-17.6, -17.2, -16.8, -16.6], "r²SCAN-D4": [-16.6, -16.3, -16.2, -16.0], "CCSD(T)": [-17.8, -17.3, -17.0, -16.8], "range": [2.2, 1.8, 1.4, 1.3]}, "ωB97M-V_log10_chance_per_collision": [-8.7, -8.2, -7.9, -7.6], "ωB97M-V_limited_at_300_°C_by": "a saddle", "ωB97M-V_tunnelling_factor_at_the_highest_saddle": [1.4, 1.3, 1.2, 1.1]}, "run_times": ["search over shapes, conformers and spins, with the learned potential OrbMol-v2, 4 runs (2 to 15 atoms): 10 to 51 s each on 4 vCPUs (AMD EPYC).", "ωB97X-D3(BJ) relaxations and vibrations, and single points in four functionals, in PySCF, 2 runs (5 to 15 atoms): 182 to 2,166 s each on 8 vCPUs (AMD EPYC, Intel Xeon).", "ωB97X-D3(BJ) relaxations and vibrations, and single points in four functionals, in PySCF, 2 runs (2 to 12 atoms): 8 to 201 s each on 4 vCPUs (AMD EPYC).", "search for a reaction's path, with the learned potential OrbMol-v2, 2 runs (17 atoms): 402 to 453 s each on 16 vCPUs (AMD EPYC).", "ωB97X-D3(BJ) saddle search and vibrations, and single points in four functionals, in PySCF (17 atoms): 2,372 s on 8 vCPUs (AMD EPYC).", "ωB97X-D3(BJ) relaxation of a complex, its vibrations, and single points in four functionals, in PySCF (17 atoms): 3,048 s on 8 vCPUs (AMD EPYC).", "CCSD(T) in a triple-zeta basis, and MP2 in that and a quadruple-zeta one, in PySCF, 2 runs (15 to 17 atoms): 2,546 to 5,107 s each on 32 vCPUs (AMD EPYC).", "CCSD(T) in a triple-zeta basis, and MP2 in that and a quadruple-zeta one, in PySCF, 2 runs (5 to 12 atoms): 253 to 304 s each on 8 vCPUs (AMD EPYC, Intel Xeon).", "CCSD(T) in a triple-zeta basis, and MP2 in that and a quadruple-zeta one, in PySCF (2 atoms): 4 s on 4 vCPUs (AMD EPYC)."]}